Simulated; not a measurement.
{"formula": "Ta2NbO6", "space_group": "P4_2/mnm", "property": "magnetic ground state among collinear orders", "method": {"name": "r²SCAN", "program": "dft", "known_error": "On insulators without a U in our tests, it told rightly whether a magnet has a net moment or is an antiferromagnet in 124 of 135, missed measured ordered moments by 0.4 μB on average, and gave an order to 9 of 22 that really have none. Its competing phases and elements may have used one too. Put on one zero, their energies agreed within 0.13 meV per atom in nine of ten, but about one magnetic run in fifty ended in another state."}, "notes": ["The moments are spins alone, and a site's is that within a sphere whose radius is about 0.4 of its atom's shortest bond. That holds only a third to three quarters of a 4d or 5d ion's spin.", "The values with spin–orbit coupling rest on a further run, with no atom moved and the spins started along c. All the others leave it out."], "caution": "Some of these results are doubtful; see the notes after them.", "structure": {"cell": {"a": 4.956, "c": 8.684}, "sites": [["Ta", "4e", 0, 0, 0.3201], ["Nb", "2a", 0, 0, 0], ["O", "4f", 0.3062, 0.3062, 0], ["O", "8j", 0.2822, 0.2822, 0.3296]], "relaxed_in": "r²SCAN", "starting_structure": "a guess, made by putting other elements into another crystal's structure, and relaxing or resizing it with learned potentials"}, "values": {"magnetic_order": "antiferromagnetic", "kind_of_order_is_decided_in_this_method": true, "net_moment_μB_per_formula_unit": 0.0, "site_moments_μB": {"Nb": [0.31, -0.31]}, "with_spin_orbit": {"sizes_of_spin_moments_μB": {"Nb": 0.31}}, "without_it_on_the_same_k_points": {"sizes_of_spin_moments_μB": {"Nb": 0.31}}, "list_of_orders": [{"order": "the ground state's order (spins opposed in half of the Nb–Nb pairs at 4.96 Å and half at 5.58 Å)", "energy_meV_per_magnetic_atom": -40}, {"order": "spins opposed in none of the Nb–Nb pairs at 4.96 Å and all at 5.58 Å", "energy_meV_per_magnetic_atom": -4.5}, {"order": "spins opposed in none of the Nb–Nb pairs at 4.96 Å and half at 5.58 Å", "energy_meV_per_magnetic_atom": -2.0}, {"order": "parallel spins", "energy_meV_per_magnetic_atom": 0}, {"order": "spins opposed in all of the Nb–Nb pairs at 4.96 Å and half at 5.58 Å", "energy_meV_per_magnetic_atom": 3.2}]}, "ground_state": {"method": "r²SCAN", "program": "dft", "energy_above_hull_meV_per_atom": 67}, "notes_on_the_results": {"notes": ["By their coarse meshes of k-points, the list's energies can be several meV off.", "Spins are opposed in half of the Nb–Nb pairs at 4.96 Å and in half at 5.58 Å. The spins form (100) layers 2.5 Å apart, two up and two down.", "This is the lowest state found from ten collinear starts. The list's distances and energies, per Nb, are from rougher runs with fewer k-points, on the structure relaxed from parallel spins. With the two compared states relaxed and with the full k-points, this state lies 43 meV per Nb below parallel spins. The list leaves out the state without moments, which lies at +40. In the list, the states at −4.5, −2.0, 0 and +3.2 are metals.", "Without a U, the gap in r²SCAN of a compound with moments on an open d shell can be several times too narrow."]}}